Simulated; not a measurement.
{"material": "P6₃/mmc Tm(0001) on Immm Rb₂PtS₂(011)", "family": "metals on semiconductors and insulators", "design": {"substrate": "Rb2PtS2", "film": "Tm", "fit": 1}, "method": "One abrupt interface between two stoichiometric slabs in vacuum, at 0 K, with the film strained to the substrate. Indices are on the axes of each space group's standard setting. Each crystal was relaxed beforehand in r²SCAN+rVV10 in VASP. The learned potential PET-MAD ranked its faces and endings, and with D3 chose the arrangement, and but for magnetic metals and some other magnets set the film's thinning and inner displacements and each slab's far face, which DFT holds as they are. r²SCAN+rVV10 in our DFT code (PAW, 480 eV, dipole correction) relaxed up to 6 Å on each side of the interface, and the same atoms of each slab alone, for up to three pairs of endings. The values are those of the pair with the highest work of separation less the cost of its two cuts, which is the potential's less what the bare slabs gain in DFT. Band edges are those of the unstrained bulk crystals in HSE06, plus any spin–orbit shift from r²SCAN in VASP, lined up by the atoms' potentials in each slab's middle, and followed to the interface along any field there.", "check_against_measurements": {"summary": "The barriers were compared with published measurements on 249 pairs, whatever face was measured and with a pair's two barriers related by its measured gap, and were 0.45 eV off for electrons and 0.53 for holes (root mean square), with the largest misses on wide gaps. Their differences between two substrates under one metal beat predicting none, though for electrons only narrowly without the gaps of over 5 eV, but those between two metals on one substrate didn't: they were 0.44 eV off against 0.38, though 70% of those measured at 0.2 eV or more had the right sign. The works were compared with those of 62 pairs, mostly from liquid drops on ceramics or glass and then raised by 28% (the median by which the solid metals' calculated surface energies exceed their liquids' measured surface tensions), and were 0.76 J/m² too high on average, most of all on nitrides, SiC and diamond, and their differences were worse than predicting none (1.04 against 0.54 J/m²). The dipole is unchecked. Where two metals' barriers were calculated to differ by 0.65 eV or more, the measured difference was typically a third of that, so a ranking of metals is the calculation's, and may not hold in real contacts. The 25 electron barriers that were calculated at 0.6 eV or less, with 1.5 eV or more for holes, were 0.5 eV too low on average. About a fifth of the library was added after this comparison: most of its magnets, ordered alloys and semimetals, every crystal of over 24 atoms, and those with Pr, Nd or a noble gas. Eleven electron barriers with those metals, seven of them Cr's, were then 0.77 eV off, or 0.43 without Cr on BN, which was 2.2 eV too low. Three more were stopped unfinished.", "properties": {"electron barrier": {"bar": "missed, with an error in a change of substrate of 0.63 eV, against a bar of 0.40 and 1.31 for predicting no change", "least_change_taken_as_resolved": "0.65 eV"}, "hole barrier": {"bar": "missed, with an error in a change of substrate of 0.80 eV, against a bar of 0.40 and 1.71 for predicting no change", "least_change_taken_as_resolved": "0.8 eV"}}, "failed": {"a barrier's change between two metals on one substrate": "an error of 0.44 eV, against a bar of 0.40 and 0.38 for predicting no change", "work of separation": "an error in a change of 1.04 J/m², against a bar of 0.45 and 0.54 for predicting no change"}}, "known_limit": "Against measurements of liquid metals on crystals with a gap, this method's works of separation did worse than predicting no change. They are those of ideal, clean faces, and can be many times the measured ones, above all on diamond, SiC and nitrides. Where our DFT code holds a lanthanide's 4f shell in the core, it uses pslibrary's PAW files with an added f projector. That projector was set by agreement with VASP, so a repeat in VASP isn't wholly independent. Our DFT code often warns that a k-mesh, which is shifted off Γ, lacks the crystal's symmetry. For 107 bulk crystals with that warning, the HSE06 gaps were within 0.1 eV of VASP's. Its effect on the slabs is untested.", "warnings": ["The 4f electrons of Tm are held in the core, as for a trivalent atom, by pslibrary's PAW files with an added f projector that was set by agreement with VASP.", "Nothing tests how far the two crystals would react in time, or whether this interface could be grown. Other faces, endings or oxygen contents can give very different values."], "caution": "Some of these results are doubtful; see the notes after them.", "substrate": {"formula": "Rb2PtS2", "space_group": "Immm", "lattice_lengths_A": [3.641, 7.262, 9.792], "face": "(011)", "cells_in_the_ending": 1, "outer_planes_before_relaxing": "Rb, S at 0.6 Å, Pt at 1.8 Å", "on_the_relaxed_bare_face": "each element's outermost atom lies at a depth of 0.0 Å for Rb, 0.4 Å for S and 1.7 Å for Pt", "hse06_gap_eV": 2.41, "r2scan_rvv10_gap_without_spin_orbit_coupling_eV": 1.5, "spin_orbit_coupling_included": true, "bare_ionisation_energy_eV": 3.27, "bare_electron_affinity_eV": 0.86}, "film": {"formula": "Tm", "space_group": "P6_3/mmc", "lattice_lengths_A": [3.548, 3.548, 5.491], "face": "(0001)", "cells_in_the_ending": 1, "outer_planes_before_relaxing": "Tm, Tm at 2.7 Å", "note": "The lattice lengths are the unstrained crystal's, and the bare levels the strained film's.", "bare_work_function_eV": 3.38}, "fit": "4 cells of Tm(0001) on 2 of Rb₂PtS₂(011), with [11-20] along [100], in 44.4 Å² and 60 atoms; the film is strained by +2.6% and −0.8% in the plane and −0.7% along its normal", "values": {"electron_barrier_eV": 0.33, "hole_barrier_eV": 2.08, "work_of_separation_J_per_m2": 1.01, "shortest_distance_across_A": 2.74, "interface_dipole_eV": 2.19}, "standard_errors": {"electron_barrier_eV": 0.2, "hole_barrier_eV": 0.2, "interface_dipole_eV": 0.2}, "definitions": {"electron_barrier_eV": "The substrate's conduction edge less the Fermi level.", "hole_barrier_eV": "The Fermi level less the substrate's valence edge.", "work_of_separation_J_per_m2": "The energy to part the interface into two relaxed slabs, with the film still strained.", "shortest_distance_across_A": "The shortest distance between an atom of the substrate and one of the film.", "interface_dipole_eV": "How far joining raises the film's levels against the substrate's, from where a common vacuum level puts them.", "standard_errors": "Rough allowances for tied endings, a field in a slab, charge in r²SCAN's bands or a semimetal's gap on the k-mesh. They aren't statistical, and leave out the method's own error."}, "search": ["the learned potential PET-MAD, with D3's dispersion, relaxed 32 placings, and has a work of separation of 1.16 J/m² for this one", "Rb₂PtS₂ ends, before relaxing and in one cell of its face, in Rb, S at 0.6 Å, Pt at 1.8 Å", "Tm ends, before relaxing and in one cell of its face, in Tm, Tm at 2.7 Å", "the potential has no spin, and was given Y in place of Tm"], "other_endings": [], "bonding": "shortest distance across 2.74 Å (Tm–S, the film's atom first); contacts within 1.17 times their covalent radii and 0.7 Å of both atoms' shortest: Tm–S 13.5 per nm² at 2.74–2.82 Å, Tm–Pt 4.5 per nm² at 3.32 Å", "structure": {"cell_A": [[3.642, 0.0, 0.0], [0.0, 12.191, 0.0], [0.0, 0.0, 48.0]], "symbols": "Rb S Pt S Rb Rb S Pt S Rb Rb S Pt S Rb Rb S Pt S Rb Rb S Pt S Rb Rb S Pt S Rb Rb S Pt S Rb Rb S Pt S Rb Tm Tm Tm Tm Tm Tm Tm Tm Tm Tm Tm Tm Tm Tm Tm Tm Tm Tm Tm Tm", "substrate_atoms": 40, "positions_from_the_learned_potential_A": [[3.64, 1.67, 6.61], [1.82, 4.38, 7.11], [3.64, 5.28, 8.34], [3.64, 0.12, 9.55], [1.82, 2.89, 10.17], [0.0, 5.96, 12.37], [0.0, 2.63, 12.94], [1.82, 3.54, 14.17], [0.0, 4.45, 15.4], [0.0, 1.11, 15.97], [1.82, 4.19, 18.2], [1.82, 0.86, 18.78], [0.0, 1.77, 20.0], [1.82, 2.68, 21.23], [0.0, 5.44, 21.8], [3.58, 2.36, 23.79], [1.3, 5.33, 24.94], [2.32, 11.72, 26.47], [0.53, 0.01, 28.01], [1.82, 2.74, 26.91], [1.82, 7.76, 6.61], [3.64, 10.48, 7.11], [1.81, 11.38, 8.34], [1.81, 6.22, 9.55], [3.64, 8.98, 10.17], [1.82, 12.06, 12.37], [1.82, 8.72, 12.94], [3.64, 9.63, 14.17], [1.82, 10.54, 15.4], [1.82, 7.21, 15.97], [3.64, 10.29, 18.2], [0.0, 6.96, 18.78], [1.82, 7.86, 20.0], [0.0, 8.77, 21.23], [1.82, 11.54, 21.8], [1.89, 8.46, 23.79], [0.49, 11.42, 24.93], [3.12, 5.63, 26.48], [1.27, 6.11, 28.02], [0.05, 8.83, 26.91], [2.72, 10.91, 41.39], [0.9, 9.96, 38.63], [2.72, 10.94, 35.75], [0.81, 9.98, 32.82], [2.5, 11.0, 29.81], [0.9, 7.87, 41.39], [2.72, 6.91, 38.63], [0.9, 7.89, 35.75], [2.78, 6.87, 32.87], [1.07, 7.83, 30.22], [2.72, 4.82, 41.39], [0.9, 3.86, 38.63], [2.72, 4.84, 35.75], [0.99, 3.88, 32.82], [2.96, 4.9, 29.82], [0.9, 1.77, 41.39], [2.72, 0.81, 38.63], [0.9, 1.79, 35.75], [2.68, 0.78, 32.87], [0.75, 1.73, 30.22]], "relaxed_positions_A": [[3.64, 1.67, 6.61], [1.82, 4.38, 7.11], [3.64, 5.28, 8.34], [3.64, 0.12, 9.55], [1.82, 2.89, 10.17], [0.0, 5.96, 12.37], [0.0, 2.63, 12.94], [1.82, 3.54, 14.17], [0.0, 4.45, 15.4], [0.0, 1.11, 15.97], [1.82, 4.19, 18.2], [1.82, 0.86, 18.78], [0.0, 1.77, 20.0], [1.82, 2.68, 21.23], [0.0, 5.44, 21.8], [3.61, 2.37, 23.9], [1.69, 5.27, 24.75], [1.96, 11.9, 26.24], [0.17, 0.39, 27.77], [1.9, 2.99, 26.97], [1.82, 7.76, 6.61], [3.64, 10.48, 7.11], [1.81, 11.38, 8.34], [1.81, 6.22, 9.55], [3.64, 8.98, 10.17], [1.82, 12.06, 12.37], [1.82, 8.72, 12.94], [3.64, 9.63, 14.17], [1.82, 10.54, 15.4], [1.82, 7.21, 15.97], [3.64, 10.29, 18.2], [0.0, 6.96, 18.78], [1.82, 7.86, 20.0], [0.0, 8.77, 21.23], [1.82, 11.54, 21.8], [1.85, 8.47, 23.9], [0.13, 11.37, 24.74], [3.5, 5.81, 26.24], [1.65, 6.48, 27.77], [-0.08, 9.09, 26.97], [2.73, 10.91, 40.87], [0.91, 9.95, 38.1], [2.73, 10.93, 35.23], [0.42, 10.03, 32.33], [2.05, 11.43, 29.53], [0.9, 7.86, 40.87], [2.73, 6.9, 38.1], [0.91, 7.88, 35.23], [3.06, 6.78, 32.58], [1.6, 8.06, 30.09], [2.73, 4.81, 40.87], [0.91, 3.85, 38.1], [2.73, 4.83, 35.23], [1.39, 3.93, 32.33], [3.41, 5.34, 29.53], [0.9, 1.76, 40.87], [2.73, 0.81, 38.1], [0.91, 1.79, 35.23], [2.39, 0.68, 32.58], [0.22, 1.97, 30.09]], "largest_force_eV_per_A": 0.048}, "notes_on_the_results": {"warnings": ["The Fermi level has reached r²SCAN's own conduction band, whose carriers hold it back, so the barriers are less sure. The edges are read just behind the relaxed atoms.", "In the joined cell, through much of the slab of Tm, some distances between neighbours have changed by about 0.6 Å beyond any strain, so it may no longer have the structure that is named."]}, "run_times": ["structure search with the learned potential PET-MAD and D3 (60 atoms): 73 s on 16 vCPUs (Intel Xeon).", "r²SCAN+rVV10 potentials and edges of a bulk crystal in our DFT code (5 atoms): 21 s on 16 vCPUs (Intel Xeon).", "HSE06 band edges of a bulk crystal in our DFT code (5 atoms): 13 s on 16 vCPUs (AMD EPYC).", "r²SCAN+rVV10 relaxation of a slab in our DFT code, 3 runs (20 to 60 atoms): 40 to 884 s each on 16 vCPUs (AMD EPYC, Intel Xeon).", "r²SCAN+rVV10 single point of a slab in our DFT code, 3 runs (20 to 60 atoms): 25 to 857 s each on 16 vCPUs (AMD EPYC, Intel Xeon)."]}